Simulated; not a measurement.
{"material": "Pmmn Cu₃Sn(021) on R-3m GeSb₂Te₄(0001)", "family": "metals on semiconductors and insulators", "design": {"substrate": "GeSb2Te4", "film": "Cu3Sn", "fit": 1}, "method": "One abrupt interface between two stoichiometric slabs in vacuum, at 0 K, with the film strained to the substrate. Indices are on the axes of each space group's standard setting. Each crystal was relaxed beforehand in r²SCAN+rVV10 in VASP. The learned potential PET-MAD ranked its faces and endings, and with D3 chose the arrangement, and but for magnetic metals and some other magnets set the film's thinning and inner displacements and each slab's far face, which DFT holds as they are. r²SCAN+rVV10 in our DFT code (PAW, 480 eV, dipole correction) relaxed up to 6 Å on each side of the interface, and the same atoms of each slab alone, for up to three pairs of endings. The values are those of the pair with the highest work of separation less the cost of its two cuts, which is the potential's less what the bare slabs gain in DFT. Band edges are those of the unstrained bulk crystals in HSE06, plus any spin–orbit shift, lined up by the atoms' potentials in each slab's middle, and followed to the interface along any field there. The spin–orbit shifts of GeSb₂Te₄ are HSE06's own, on that build. They're how far the whole zone's edges move, against the mean potential, when the coupling is turned on.", "check_against_measurements": {"summary": "The barriers were compared with published measurements on 249 pairs, whatever face was measured and with a pair's two barriers related by its measured gap, and were 0.45 eV off for electrons and 0.53 for holes (root mean square), with the largest misses on wide gaps. Their differences between two substrates under one metal beat predicting none, though for electrons only narrowly without the gaps of over 5 eV, but those between two metals on one substrate didn't: they were 0.44 eV off against 0.38, though 70% of those measured at 0.2 eV or more had the right sign. The works were compared with those of 62 pairs, mostly from liquid drops on ceramics or glass and then raised by 28% (the median by which the solid metals' calculated surface energies exceed their liquids' measured surface tensions), and were 0.76 J/m² too high on average, most of all on nitrides, SiC and diamond, and their differences were worse than predicting none (1.04 against 0.54 J/m²). The dipole is unchecked. Where two metals' barriers were calculated to differ by 0.65 eV or more, the measured difference was typically a third of that, so a ranking of metals is the calculation's, and may not hold in real contacts. The 25 electron barriers that were calculated at 0.6 eV or less, with 1.5 eV or more for holes, were 0.5 eV too low on average. About a fifth of the library was added after this comparison: most of its magnets, ordered alloys and semimetals, every crystal of over 24 atoms, and those with Pr, Nd or a noble gas. Eleven electron barriers with those metals, seven of them Cr's, were then 0.77 eV off, or 0.43 without Cr on BN, which was 2.2 eV too low. Three more were stopped unfinished.", "properties": {"electron barrier": {"bar": "missed, with an error in a change of substrate of 0.63 eV, against a bar of 0.40 and 1.31 for predicting no change", "least_change_taken_as_resolved": "0.65 eV"}, "hole barrier": {"bar": "missed, with an error in a change of substrate of 0.80 eV, against a bar of 0.40 and 1.71 for predicting no change", "least_change_taken_as_resolved": "0.8 eV"}}, "failed": {"a barrier's change between two metals on one substrate": "an error of 0.44 eV, against a bar of 0.40 and 0.38 for predicting no change", "work of separation": "an error in a change of 1.04 J/m², against a bar of 0.45 and 0.54 for predicting no change"}}, "known_limit": "Against measurements of liquid metals on crystals with a gap, this method's works of separation did worse than predicting no change. They are those of ideal, clean faces, and can be many times the measured ones, above all on diamond, SiC and nitrides. Our DFT code often warns that a k-mesh, which is shifted off Γ, lacks the crystal's symmetry. For 107 bulk crystals with that warning, the HSE06 gaps were within 0.1 eV of VASP's. Its effect on the slabs is untested.", "warnings": ["GeSb₂Te₄ is a small ordered cell, which stands for a crystal whose mixed atoms are usually disordered. Its gap and band edges may differ from a random one's by a few tenths of an eV.", "Nothing tests how far the two crystals would react in time, or whether this interface could be grown. Other faces, endings or oxygen contents can give very different values."], "caution": "Some of these results are doubtful; see the notes after them.", "substrate": {"formula": "GeSb2Te4", "space_group": "R-3m", "lattice_lengths_A": [4.26, 4.26, 41.25], "face": "(0001)", "cells_in_the_ending": 1, "outer_planes_before_relaxing": "Te, Sb at 1.7 Å", "on_the_relaxed_bare_face": "each element's outermost atom lies at a depth of 0.0 Å for Te, 1.7 Å for Sb and 5.4 Å for Ge", "hse06_gap_eV": 0.12, "r2scan_rvv10_gap_without_spin_orbit_coupling_eV": 0.31, "spin_orbit_coupling_included": true, "bare_ionisation_energy_eV": 4.61, "bare_electron_affinity_eV": 4.48}, "film": {"formula": "Cu3Sn", "space_group": "Pmmn", "lattice_lengths_A": [4.282, 5.459, 4.757], "face": "(021)", "cells_in_the_ending": 1, "outer_planes_before_relaxing": "Cu₃Sn, Cu₃Sn at 0.9 Å, Cu₃Sn at 2.4 Å", "on_the_relaxed_bare_face": "each element's outermost atom lies at a depth of 0.0 Å for Sn and 0.2 Å for Cu", "note": "The lattice lengths are the unstrained crystal's, and the bare levels the strained film's.", "bare_work_function_eV": 4.52}, "fit": "2 cells of Cu₃Sn(021) on 6 of GeSb₂Te₄(0001), with [100] along [1-210], in 94.3 Å² and 164 atoms; the film is strained by +0.9% and −0.5% in the plane and −0.2% along its normal", "values": {"electron_barrier_eV": null, "hole_barrier_eV": null, "work_of_separation_J_per_m2": 0.59, "shortest_distance_across_A": 2.69, "interface_dipole_eV": null}, "standard_errors": {"electron_barrier_eV": null, "hole_barrier_eV": null, "interface_dipole_eV": null}, "definitions": {"electron_barrier_eV": "The substrate's conduction edge less the Fermi level.", "hole_barrier_eV": "The Fermi level less the substrate's valence edge.", "work_of_separation_J_per_m2": "The energy to part the interface into two relaxed slabs, with the film still strained.", "shortest_distance_across_A": "The shortest distance between an atom of the substrate and one of the film.", "interface_dipole_eV": "How far joining raises the film's levels against the substrate's, from where a common vacuum level puts them.", "standard_errors": "Rough allowances for tied endings, a field in a slab, charge in r²SCAN's bands or a semimetal's gap on the k-mesh. They aren't statistical, and leave out the method's own error."}, "search": ["the learned potential PET-MAD, with D3's dispersion, relaxed 32 placings, and has a work of separation of 0.81 J/m² for this one", "GeSb₂Te₄ ends, before relaxing and in one cell of its face, in Te, Sb at 1.7 Å", "Cu₃Sn ends, before relaxing and in one cell of its face, in Cu₃Sn, Cu₃Sn at 0.9 Å, Cu₃Sn at 2.4 Å"], "other_endings": [], "bonding": "shortest distance across 2.69 Å (Cu–Te, the film's atom first); contacts within 1.17 times their covalent radii and 0.7 Å of both atoms' shortest: Cu–Te 8.5 per nm² at 2.69–3.10 Å, Sn–Te 2.1 per nm² at 3.02–3.03 Å", "structure": {"cell_A": [[4.26, 0.0, 0.0], [0.0, 22.135, 0.0], [0.0, 0.0, 50.4]], "symbols": "Te Sb Te Ge Te Sb Te Te Sb Te Ge Te Sb Te Te Sb Te Ge Te Sb Te Te Sb Te Ge Te Sb Te Te Sb Te Ge Te Sb Te Te Sb Te Ge Te Sb Te Te Sb Te Ge Te Sb Te Te Sb Te Ge Te Sb Te Te Sb Te Ge Te Sb Te Te Sb Te Ge Te Sb Te Te Sb Te Ge Te Sb Te Te Sb Te Ge Te Sb Te Cu Cu Sn Cu Cu Sn Cu Cu Cu Cu Sn Cu Cu Sn Cu Cu Cu Cu Sn Cu Cu Sn Cu Cu Cu Cu Sn Cu Cu Sn Cu Cu Cu Cu Sn Cu Cu Sn Cu Cu Cu Cu Sn Cu Cu Sn Cu Cu Cu Cu Sn Cu Cu Sn Cu Cu Cu Cu Sn Cu Cu Sn Cu Cu Cu Cu Sn Cu Cu Sn Cu Cu Cu Cu Sn Cu Cu Sn Cu Cu", "substrate_atoms": 84, "positions_from_the_learned_potential_A": [[0.0, 2.46, 6.64], [2.14, 1.23, 8.34], [0.0, 0.0, 10.35], [-0.0, 2.46, 12.01], [2.13, 1.23, 13.7], [2.13, 3.69, 15.71], [-0.0, 2.46, 17.41], [2.13, 1.23, 20.36], [0.0, 0.0, 22.06], [0.0, 2.46, 24.07], [2.13, 1.23, 25.76], [2.04, 3.73, 27.46], [4.2, 2.46, 29.38], [1.97, 1.26, 31.14], [2.13, 6.15, 6.64], [0.01, 4.92, 8.34], [2.13, 3.69, 10.35], [2.13, 6.15, 12.01], [4.26, 4.92, 13.7], [4.26, 7.38, 15.71], [2.13, 6.15, 17.41], [4.26, 4.92, 20.36], [2.13, 3.69, 22.06], [2.13, 6.15, 24.07], [4.26, 4.92, 25.76], [4.21, 7.4, 27.41], [1.95, 6.19, 29.33], [4.12, 4.94, 31.01], [0.0, 9.84, 6.64], [2.14, 8.61, 8.34], [0.0, 7.38, 10.35], [-0.0, 9.84, 12.01], [2.13, 8.61, 13.7], [2.13, 11.07, 15.71], [-0.0, 9.84, 17.41], [2.13, 8.61, 20.36], [0.0, 7.38, 22.06], [0.0, 9.84, 24.07], [2.13, 8.61, 25.76], [2.08, 10.98, 27.52], [0.07, 9.79, 29.55], [2.04, 8.5, 31.47], [2.13, 13.53, 6.64], [0.01, 12.3, 8.34], [2.13, 11.07, 10.35], [2.13, 13.53, 12.01], [4.26, 12.3, 13.7], [4.26, 14.76, 15.71], [2.13, 13.53, 17.41], [4.26, 12.3, 20.36], [2.13, 11.07, 22.06], [2.13, 13.53, 24.07], [4.26, 12.3, 25.76], [0.09, 14.8, 27.46], [2.19, 13.53, 29.36], [0.17, 12.34, 31.14], [0.0, 17.22, 6.64], [2.14, 15.99, 8.34], [0.0, 14.76, 10.35], [-0.0, 17.22, 12.01], [2.13, 15.99, 13.7], [2.13, 18.45, 15.71], [-0.0, 17.22, 17.41], [2.13, 15.99, 20.36], [0.0, 14.76, 22.06], [0.0, 17.22, 24.07], [2.13, 15.99, 25.76], [2.18, 18.47, 27.4], [0.16, 17.27, 29.33], [2.25, 16.0, 30.99], [2.13, 20.91, 6.64], [0.01, 19.68, 8.34], [2.13, 18.45, 10.35], [2.13, 20.9, 12.01], [4.26, 19.68, 13.7], [4.26, 22.13, 15.71], [2.13, 20.9, 17.41], [4.26, 19.68, 20.36], [2.13, 18.45, 22.06], [2.13, 20.9, 24.07], [4.26, 19.68, 25.76], [0.04, 22.04, 27.53], [2.05, 20.85, 29.55], [0.09, 19.56, 31.49], [3.23, 11.44, 43.51], [3.23, 8.49, 43.41], [3.23, 5.74, 43.76], [3.23, 3.03, 43.43], [1.1, 1.7, 42.93], [1.1, 9.96, 43.21], [1.1, 7.21, 42.91], [1.1, 4.27, 42.88], [3.24, 7.21, 41.34], [3.24, 4.39, 41.26], [3.24, 1.61, 41.23], [3.24, 9.89, 41.28], [1.11, 8.6, 40.67], [1.11, 5.8, 40.6], [1.11, 3.09, 40.55], [1.11, 11.12, 40.55], [3.24, 3.14, 39.03], [3.24, 11.23, 38.99], [3.24, 8.48, 38.98], [3.24, 5.72, 38.96], [1.11, 4.4, 38.26], [1.12, 1.61, 38.28], [1.1, 9.94, 38.27], [1.11, 7.0, 38.16], [3.22, 10.03, 36.72], [3.24, 7.08, 36.65], [3.26, 4.35, 36.62], [3.27, 1.52, 36.65], [1.06, 11.28, 35.96], [1.1, 8.54, 35.92], [1.12, 5.8, 35.91], [1.17, 2.8, 35.87], [3.31, 5.89, 34.37], [3.36, 2.87, 34.4], [3.17, 11.22, 34.22], [3.26, 8.43, 34.25], [1.15, 7.11, 33.64], [1.27, 4.34, 33.57], [1.19, 1.6, 33.65], [1.06, 9.8, 33.57], [3.23, 0.38, 43.51], [3.23, 19.55, 43.41], [3.23, 16.8, 43.76], [3.23, 14.1, 43.43], [1.1, 12.77, 42.93], [1.1, 21.03, 43.21], [1.1, 18.28, 42.91], [1.1, 15.34, 42.88], [3.24, 18.28, 41.34], [3.24, 15.46, 41.26], [3.24, 12.68, 41.23], [3.24, 20.96, 41.28], [1.11, 19.67, 40.67], [1.11, 16.87, 40.6], [1.11, 14.16, 40.55], [1.11, 0.05, 40.55], [3.24, 14.2, 39.03], [3.24, 0.16, 38.99], [3.24, 19.55, 38.98], [3.24, 16.79, 38.96], [1.1, 15.48, 38.26], [1.1, 12.68, 38.28], [1.11, 21.0, 38.27], [1.11, 18.08, 38.16], [3.26, 21.1, 36.72], [3.24, 18.15, 36.65], [3.21, 15.41, 36.62], [3.2, 12.59, 36.64], [1.15, 0.21, 35.95], [1.11, 19.61, 35.9], [1.08, 16.88, 35.91], [1.05, 13.86, 35.87], [3.16, 16.96, 34.37], [3.11, 13.93, 34.39], [3.3, 0.16, 34.22], [3.21, 19.5, 34.21], [1.06, 18.17, 33.64], [0.94, 15.41, 33.59], [1.02, 12.65, 33.64], [1.14, 20.88, 33.56]], "relaxed_positions_A": [[0.0, 2.46, 6.64], [2.14, 1.23, 8.34], [0.0, 0.0, 10.35], [0.0, 2.46, 12.01], [2.13, 1.23, 13.7], [2.13, 3.69, 15.71], [0.0, 2.46, 17.41], [2.13, 1.23, 20.36], [0.0, 0.0, 22.06], [0.0, 2.46, 24.07], [2.13, 1.23, 25.76], [2.06, 3.71, 27.42], [4.2, 2.45, 29.35], [1.98, 1.26, 31.14], [2.13, 6.15, 6.64], [0.01, 4.92, 8.34], [2.13, 3.69, 10.35], [2.13, 6.15, 12.01], [4.26, 4.92, 13.7], [4.26, 7.38, 15.71], [2.13, 6.15, 17.41], [4.26, 4.92, 20.36], [2.13, 3.69, 22.06], [2.13, 6.15, 24.07], [4.26, 4.92, 25.76], [4.22, 7.41, 27.4], [1.95, 6.2, 29.34], [4.15, 4.91, 31.01], [0.0, 9.84, 6.64], [2.14, 8.61, 8.34], [0.0, 7.38, 10.35], [0.0, 9.84, 12.01], [2.13, 8.61, 13.7], [2.13, 11.07, 15.71], [0.0, 9.84, 17.41], [2.13, 8.61, 20.36], [0.0, 7.38, 22.06], [0.0, 9.84, 24.07], [2.13, 8.61, 25.76], [2.09, 11.02, 27.45], [0.07, 9.79, 29.57], [2.06, 8.51, 31.46], [2.13, 13.53, 6.64], [0.01, 12.3, 8.34], [2.13, 11.07, 10.35], [2.13, 13.53, 12.01], [4.26, 12.3, 13.7], [4.26, 14.76, 15.71], [2.13, 13.53, 17.41], [4.26, 12.3, 20.36], [2.13, 11.07, 22.06], [2.13, 13.53, 24.07], [4.26, 12.3, 25.76], [0.08, 14.78, 27.42], [2.19, 13.52, 29.34], [0.16, 12.33, 31.14], [0.0, 17.22, 6.64], [2.14, 15.99, 8.34], [0.0, 14.76, 10.35], [0.0, 17.22, 12.01], [2.13, 15.99, 13.7], [2.13, 18.45, 15.71], [0.0, 17.22, 17.41], [2.13, 15.99, 20.36], [0.0, 14.76, 22.06], [0.0, 17.22, 24.07], [2.13, 15.99, 25.76], [2.18, 18.47, 27.4], [0.18, 17.28, 29.35], [2.25, 15.97, 31.0], [2.13, 20.91, 6.64], [0.01, 19.68, 8.34], [2.13, 18.45, 10.35], [2.13, 20.9, 12.01], [4.26, 19.68, 13.7], [4.26, 22.13, 15.71], [2.13, 20.9, 17.41], [4.26, 19.68, 20.36], [2.13, 18.45, 22.06], [2.13, 20.9, 24.07], [4.26, 19.68, 25.76], [0.04, 22.08, 27.46], [2.06, 20.85, 29.57], [0.08, 19.57, 31.49], [3.23, 11.43, 43.6], [3.23, 8.48, 43.51], [3.23, 5.72, 43.85], [3.23, 3.02, 43.52], [1.1, 1.69, 43.03], [1.1, 9.95, 43.3], [1.1, 7.2, 43.01], [1.1, 4.26, 42.98], [3.23, 7.2, 41.44], [3.23, 4.38, 41.36], [3.23, 1.6, 41.32], [3.23, 9.88, 41.38], [1.1, 8.59, 40.77], [1.1, 5.79, 40.7], [1.1, 3.08, 40.65], [1.1, 11.11, 40.65], [3.23, 3.13, 39.13], [3.23, 11.22, 39.09], [3.23, 8.47, 39.08], [3.23, 5.71, 39.06], [1.11, 4.39, 38.38], [1.11, 1.6, 38.36], [1.1, 9.94, 38.37], [1.11, 6.99, 38.25], [3.22, 10.03, 36.8], [3.24, 7.07, 36.74], [3.26, 4.32, 36.69], [3.27, 1.5, 36.72], [1.06, 11.28, 36.02], [1.11, 8.54, 36.01], [1.13, 5.79, 36.02], [1.16, 2.78, 35.92], [3.3, 5.89, 34.46], [3.34, 2.84, 34.45], [3.17, 11.19, 34.27], [3.26, 8.41, 34.32], [1.15, 7.11, 33.74], [1.23, 4.36, 33.67], [1.18, 1.58, 33.69], [1.07, 9.74, 33.64], [3.23, 0.37, 43.6], [3.23, 19.54, 43.51], [3.23, 16.79, 43.85], [3.23, 14.08, 43.52], [1.1, 12.76, 43.03], [1.1, 21.02, 43.3], [1.1, 18.27, 43.01], [1.1, 15.33, 42.98], [3.23, 18.27, 41.44], [3.23, 15.45, 41.36], [3.23, 12.66, 41.32], [3.23, 20.95, 41.38], [1.1, 19.65, 40.77], [1.1, 16.86, 40.7], [1.1, 14.15, 40.65], [1.1, 0.04, 40.65], [3.23, 14.19, 39.13], [3.23, 0.15, 39.09], [3.23, 19.54, 39.08], [3.23, 16.78, 39.06], [1.1, 15.46, 38.38], [1.09, 12.67, 38.36], [1.1, 21.01, 38.37], [1.1, 18.06, 38.25], [3.25, 21.09, 36.8], [3.22, 18.14, 36.73], [3.21, 15.39, 36.69], [3.2, 12.56, 36.71], [1.14, 0.21, 36.02], [1.09, 19.61, 36.0], [1.08, 16.86, 36.02], [1.04, 13.85, 35.92], [3.16, 16.95, 34.46], [3.12, 13.9, 34.45], [3.29, 0.13, 34.27], [3.2, 19.48, 34.3], [1.05, 18.18, 33.73], [0.97, 15.43, 33.68], [1.02, 12.65, 33.69], [1.13, 20.82, 33.64]], "largest_force_eV_per_A": 0.02}, "notes_on_the_results": {"warnings": ["Spin–orbit coupling may close or invert GeSb₂Te₄'s gap, so its edges may be out by a few tenths of an eV.", "The comparison with measurements had no search of the whole zone, and took every spin–orbit shift from r²SCAN, so it doesn't test how the edges of GeSb₂Te₄ are found here."], "why_null": "Values of electron_barrier_eV, hole_barrier_eV and interface_dipole_eV that aren't known to be sound are left out."}, "run_times": ["structure search with the learned potential PET-MAD and D3 (164 atoms): 169 s on 16 vCPUs (Intel Xeon).", "r²SCAN+rVV10 potentials and edges of a bulk crystal in our DFT code (7 atoms): 18 s on 16 vCPUs (Intel Xeon).", "HSE06 band edges of a bulk crystal in our DFT code (7 atoms): 31 s on 16 vCPUs (AMD EPYC).", "r²SCAN+rVV10 relaxation of a slab in our DFT code, 3 runs (80 to 164 atoms): 148 to 1,229 s each on 16 vCPUs (AMD EPYC, Intel Xeon).", "r²SCAN+rVV10 single point of a slab in our DFT code (164 atoms): 389 s on 60 vCPUs (Intel Xeon).", "r²SCAN+rVV10 single point of a slab in our DFT code, 2 runs (80 to 84 atoms): 125 to 191 s each on 16 vCPUs (AMD EPYC).", "HSE06 band edges of GeSb₂Te₄, at listed points and over the zone, in our DFT code (7 atoms): 35 s on 16 vCPUs (Intel Xeon).", "HSE06 band edges of GeSb₂Te₄ over the zone, without and with spin–orbit coupling, each started from r²SCAN, in our DFT code (7 atoms): 131 s on 16 vCPUs (Intel Xeon)."]}